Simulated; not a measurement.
{"material": "P6₃/mmc AuSn(0001) on F-43m GaP(110)", "family": "metals on semiconductors and insulators", "design": {"substrate": "GaP", "film": "AuSn", "fit": 1}, "method": "One abrupt interface between two stoichiometric slabs in vacuum, at 0 K, with the film strained to the substrate. Indices are on the axes of each space group's standard setting. Each crystal was relaxed beforehand in r²SCAN+rVV10 in VASP. The learned potential PET-MAD ranked its faces and endings, and with D3 chose the arrangement, and but for magnetic metals and some other magnets set the film's thinning and inner displacements and each slab's far face, which DFT holds as they are. r²SCAN+rVV10 in our DFT code (PAW, 480 eV, dipole correction) relaxed up to 6 Å on each side of the interface, and the same atoms of each slab alone, for up to three pairs of endings. The values are those of the pair with the highest work of separation less the cost of its two cuts, which is the potential's less what the bare slabs gain in DFT. Band edges are those of the unstrained bulk crystals in HSE06, plus any spin–orbit shift from r²SCAN in VASP, lined up by the atoms' potentials in each slab's middle, and followed to the interface along any field there.", "check_against_measurements": {"summary": "The barriers were compared with published measurements on 249 pairs, whatever face was measured and with a pair's two barriers related by its measured gap, and were 0.45 eV off for electrons and 0.53 for holes (root mean square), with the largest misses on wide gaps. Their differences between two substrates under one metal beat predicting none, though for electrons only narrowly without the gaps of over 5 eV, but those between two metals on one substrate didn't: they were 0.44 eV off against 0.38, though 70% of those measured at 0.2 eV or more had the right sign. The works were compared with those of 62 pairs, mostly from liquid drops on ceramics or glass and then raised by 28% (the median by which the solid metals' calculated surface energies exceed their liquids' measured surface tensions), and were 0.76 J/m² too high on average, most of all on nitrides, SiC and diamond, and their differences were worse than predicting none (1.04 against 0.54 J/m²). The dipole is unchecked. Where two metals' barriers were calculated to differ by 0.65 eV or more, the measured difference was typically a third of that, so a ranking of metals is the calculation's, and may not hold in real contacts. The 25 electron barriers that were calculated at 0.6 eV or less, with 1.5 eV or more for holes, were 0.5 eV too low on average. About a fifth of the library was added after this comparison: most of its magnets, ordered alloys and semimetals, every crystal of over 24 atoms, and those with Pr, Nd or a noble gas. Eleven electron barriers with those metals, seven of them Cr's, were then 0.77 eV off, or 0.43 without Cr on BN, which was 2.2 eV too low. Three more were stopped unfinished.", "properties": {"electron barrier": {"bar": "missed, with an error in a change of substrate of 0.63 eV, against a bar of 0.40 and 1.31 for predicting no change", "least_change_taken_as_resolved": "0.65 eV"}, "hole barrier": {"bar": "missed, with an error in a change of substrate of 0.80 eV, against a bar of 0.40 and 1.71 for predicting no change", "least_change_taken_as_resolved": "0.8 eV"}}, "failed": {"a barrier's change between two metals on one substrate": "an error of 0.44 eV, against a bar of 0.40 and 0.38 for predicting no change", "work of separation": "an error in a change of 1.04 J/m², against a bar of 0.45 and 0.54 for predicting no change"}}, "known_limit": "Against measurements of liquid metals on crystals with a gap, this method's works of separation did worse than predicting no change. They are those of ideal, clean faces, and can be many times the measured ones, above all on diamond, SiC and nitrides. Our DFT code often warns that a k-mesh, which is shifted off Γ, lacks the crystal's symmetry. For 107 bulk crystals with that warning, the HSE06 gaps were within 0.1 eV of VASP's. Its effect on the slabs is untested.", "warnings": ["Nothing tests how far the two crystals would react in time, or whether this interface could be grown. Other faces, endings or oxygen contents can give very different values."], "caution": "Some of these results are doubtful; see the notes after them.", "substrate": {"formula": "GaP", "space_group": "F-43m", "lattice_lengths_A": [5.434, 5.434, 5.434], "face": "(110)", "cells_in_the_ending": 1, "outer_planes_before_relaxing": "GaP, GaP at 1.9 Å", "on_the_relaxed_bare_face": "each element's outermost atom lies at a depth of 0.0 Å for P and 0.6 Å for Ga", "hse06_gap_eV": 2.21, "r2scan_rvv10_gap_without_spin_orbit_coupling_eV": 1.79, "spin_orbit_coupling_included": true, "bare_ionisation_energy_eV": 5.75, "bare_electron_affinity_eV": 3.53}, "film": {"formula": "AuSn", "space_group": "P6_3/mmc", "lattice_lengths_A": [4.334, 4.334, 5.586], "face": "(0001)", "cells_in_the_ending": 1, "outer_planes_before_relaxing": "Au, Sn at 1.4 Å, Au at 2.8 Å", "on_the_relaxed_bare_face": "each element's outermost atom lies at a depth of 0.0 Å for Au and 0.4 Å for Sn", "note": "The lattice lengths are the unstrained crystal's, and the bare levels the strained film's.", "bare_work_function_eV": 4.46}, "fit": "5 cells of AuSn(0001) on 4 of GaP(110), with [1-100] along [1-10], in 83.5 Å² and 130 atoms; the film is strained by +2.4% and +0.3% in the plane and −0.7% along its normal", "values": {"electron_barrier_eV": 1.59, "hole_barrier_eV": 0.62, "work_of_separation_J_per_m2": 1.09, "shortest_distance_across_A": 2.33, "interface_dipole_eV": -0.67}, "standard_errors": {}, "definitions": {"electron_barrier_eV": "The substrate's conduction edge less the Fermi level.", "hole_barrier_eV": "The Fermi level less the substrate's valence edge.", "work_of_separation_J_per_m2": "The energy to part the interface into two relaxed slabs, with the film still strained.", "shortest_distance_across_A": "The shortest distance between an atom of the substrate and one of the film.", "interface_dipole_eV": "How far joining raises the film's levels against the substrate's, from where a common vacuum level puts them."}, "search": ["the learned potential PET-MAD, with D3's dispersion, relaxed 32 placings of 2 pairs of endings, and has a work of separation of 1.20 J/m² for this one", "GaP ends, before relaxing and in one cell of its face, in GaP, GaP at 1.9 Å", "AuSn ends, before relaxing and in one cell of its face, in Au, Sn at 1.4 Å, Au at 2.8 Å"], "other_endings": ["in the same DFT with AuSn ending in Sn, Au at 1.4 Å, Sn at 2.8 Å, which ranks 0.19 J/m² behind: electron barrier 1.34 eV, hole barrier 0.88 eV, dipole −0.57 eV and work of separation 0.98 J/m², with a bare work function of 4.30 eV for AuSn and Sn–P nearest across (its joined cell's furthest atom, of Au, moved 1.21 Å; less sure, for a rearranged joined cell)"], "bonding": "shortest distance across 2.33 Å (Au–P, the film's atom first); contacts within 1.17 times their covalent radii and 0.7 Å of both atoms' shortest: Au–P 4.8 per nm² at 2.33–2.47 Å, Au–Ga 3.6 per nm² at 2.46–2.67 Å, Sn–Ga 1.2 per nm² at 2.88 Å", "structure": {"cell_A": [[-7.685, 0.0, 0.0], [-3.843, -10.869, 0.0], [0.0, 0.0, 44.8]], "symbols": "Ga P Ga P Ga P Ga P Ga P Ga P Ga P Ga P Ga P Ga P Ga P Ga P Ga P Ga P Ga P Ga P Ga P Ga P Ga P Ga P Ga P Ga P Ga P Ga P Ga P Ga P Ga P Ga P Ga P Ga P Ga P Ga P Ga P Ga P Ga P Ga P Ga P Ga P Ga P Ga P Sn Au Sn Au Sn Au Sn Au Sn Au Sn Au Sn Au Sn Au Sn Au Sn Au Sn Au Sn Au Sn Au Sn Au Sn Au Sn Au Sn Au Sn Au Sn Au Sn Au Sn Au Sn Au Sn Au Sn Au Sn Au", "substrate_atoms": 80, "positions_from_the_learned_potential_A": [[-5.77, -3.1, 7.21], [-7.69, -4.23, 6.61], [-7.69, -5.43, 8.66], [-5.77, -1.36, 8.74], [-5.76, -2.73, 10.67], [-7.69, -4.1, 10.64], [-7.69, -5.43, 12.57], [-5.76, -1.36, 12.57], [-5.76, -2.72, 14.49], [-7.69, -4.08, 14.49], [-7.69, -5.43, 16.41], [-5.76, -1.36, 16.41], [-5.76, -2.72, 18.34], [-7.69, -4.08, 18.34], [-7.68, -5.44, 20.25], [-5.78, -1.37, 20.25], [-5.76, -2.77, 22.16], [-7.72, -4.1, 22.18], [-7.89, -5.51, 24.11], [-5.68, -1.37, 24.04], [-1.93, -3.1, 7.21], [-3.85, -4.23, 6.61], [-3.84, -5.43, 8.66], [-1.92, -1.36, 8.74], [-1.92, -2.73, 10.67], [-3.84, -4.1, 10.64], [-3.84, -5.43, 12.57], [-1.92, -1.36, 12.57], [-1.92, -2.72, 14.49], [-3.84, -4.08, 14.49], [-3.84, -5.43, 16.41], [-1.92, -1.36, 16.41], [-1.92, -2.72, 18.34], [-3.84, -4.08, 18.34], [-3.82, -5.44, 20.25], [-1.93, -1.35, 20.24], [-1.89, -2.64, 22.2], [-3.8, -4.04, 22.15], [-3.92, -5.5, 23.97], [-1.73, -1.37, 24.22], [-5.77, -8.53, 7.21], [-7.69, -9.67, 6.61], [-7.69, -10.87, 8.66], [-5.77, -6.79, 8.74], [-5.76, -8.17, 10.67], [-7.69, -9.53, 10.64], [-3.84, 0.0, 12.57], [-5.76, -6.79, 12.57], [-5.76, -8.15, 14.49], [-7.69, -9.51, 14.49], [-3.84, 0.0, 16.41], [-5.76, -6.79, 16.41], [-5.76, -8.15, 18.34], [-7.69, -9.51, 18.34], [-3.85, -0.01, 20.27], [-5.76, -6.79, 20.25], [-5.81, -8.16, 22.16], [-7.67, -9.57, 22.24], [-3.75, -0.08, 24.21], [-5.89, -6.76, 24.04], [-9.61, -8.53, 7.21], [-3.85, -9.67, 6.61], [-3.84, -10.87, 8.66], [-9.61, -6.79, 8.74], [-9.61, -8.17, 10.67], [-3.84, -9.53, 10.64], [0.0, 0.0, 12.57], [-9.61, -6.79, 12.57], [-9.61, -8.15, 14.49], [-3.84, -9.51, 14.49], [0.0, 0.0, 16.41], [-9.61, -6.79, 16.41], [-9.61, -8.15, 18.34], [-3.84, -9.51, 18.34], [-0.02, -0.01, 20.25], [-9.59, -6.8, 20.25], [-9.59, -8.18, 22.15], [-3.86, -9.48, 22.12], [-11.37, -10.77, 24.07], [-9.77, -7.0, 24.16], [-7.4, -4.39, 38.19], [-6.1, -2.22, 37.07], [-0.95, -2.22, 35.63], [-6.09, -2.22, 34.22], [-7.39, -4.4, 32.82], [-6.09, -2.22, 31.44], [-0.98, -2.21, 30.11], [-6.18, -2.18, 28.73], [-7.39, -4.5, 27.49], [-5.92, -2.51, 26.05], [-3.56, -6.57, 38.19], [-2.25, -4.39, 37.07], [-4.79, -4.39, 35.63], [-2.25, -4.4, 34.22], [-3.55, -6.57, 32.82], [-2.25, -4.4, 31.44], [-4.77, -4.37, 30.13], [-2.25, -4.35, 28.66], [-3.48, -6.67, 27.5], [-3.48, -4.31, 26.08], [-7.4, -0.05, 38.19], [-9.94, -8.74, 37.07], [-4.79, -8.74, 35.63], [-9.94, -8.74, 34.22], [-7.39, -0.05, 32.82], [-9.94, -8.75, 31.44], [-4.73, -8.75, 30.04], [-9.64, -8.8, 28.53], [-11.25, -10.86, 27.31], [-10.48, -8.84, 25.67], [-7.4, -8.74, 38.19], [-6.1, -6.57, 37.07], [-8.63, -6.57, 35.63], [-6.09, -6.57, 34.22], [-7.39, -8.75, 32.82], [-6.09, -6.57, 31.44], [-8.62, -6.58, 30.05], [-6.04, -6.58, 28.72], [-7.64, -9.49, 26.63], [-5.86, -7.55, 26.22], [-3.56, -2.22, 38.19], [-2.25, -0.04, 37.07], [-4.79, -0.05, 35.63], [-2.25, -0.05, 34.22], [-3.55, -2.22, 32.82], [-2.25, -0.05, 31.44], [-4.75, -0.02, 30.08], [-6.03, -10.76, 28.54], [-3.59, -2.03, 27.59], [-8.58, -3.34, 25.38]], "relaxed_positions_A": [[-5.77, -3.1, 7.21], [-7.69, -4.23, 6.61], [-7.69, -5.43, 8.66], [-5.77, -1.36, 8.74], [-5.76, -2.73, 10.67], [-7.69, -4.1, 10.64], [-7.69, -5.43, 12.57], [-5.76, -1.36, 12.57], [-5.76, -2.72, 14.49], [-7.69, -4.08, 14.49], [-7.69, -5.43, 16.41], [-5.76, -1.36, 16.41], [-5.76, -2.72, 18.34], [-7.69, -4.08, 18.34], [-7.68, -5.43, 20.26], [-5.78, -1.38, 20.27], [-5.77, -2.76, 22.18], [-7.73, -4.1, 22.21], [-7.88, -5.5, 24.15], [-5.7, -1.34, 24.04], [-1.93, -3.1, 7.21], [-3.85, -4.23, 6.61], [-3.84, -5.43, 8.66], [-1.92, -1.36, 8.74], [-1.92, -2.73, 10.67], [-3.84, -4.1, 10.64], [-3.84, -5.43, 12.57], [-1.92, -1.36, 12.57], [-1.92, -2.72, 14.49], [-3.84, -4.08, 14.49], [-3.84, -5.43, 16.41], [-1.92, -1.36, 16.41], [-1.92, -2.72, 18.34], [-3.84, -4.08, 18.34], [-3.82, -5.43, 20.27], [-1.93, -1.35, 20.25], [-1.9, -2.63, 22.22], [-3.8, -4.05, 22.18], [-3.91, -5.52, 24.0], [-1.73, -1.35, 24.24], [-5.77, -8.53, 7.21], [-7.69, -9.67, 6.61], [-7.69, -10.87, 8.66], [-5.77, -6.79, 8.74], [-5.76, -8.17, 10.67], [-7.69, -9.53, 10.64], [-3.84, 0.0, 12.57], [-5.76, -6.79, 12.57], [-5.76, -8.15, 14.49], [-7.69, -9.51, 14.49], [-3.84, 0.0, 16.41], [-5.76, -6.79, 16.41], [-5.76, -8.15, 18.34], [-7.69, -9.51, 18.34], [-3.86, -0.01, 20.27], [-5.76, -6.78, 20.25], [-5.81, -8.15, 22.16], [-7.67, -9.57, 22.24], [-3.75, -0.07, 24.21], [-5.89, -6.75, 24.04], [-9.61, -8.53, 7.21], [-3.85, -9.67, 6.61], [-3.84, -10.87, 8.66], [-9.61, -6.79, 8.74], [-9.61, -8.17, 10.67], [-3.84, -9.53, 10.64], [0.0, 0.0, 12.57], [-9.61, -6.79, 12.57], [-9.61, -8.15, 14.49], [-3.84, -9.51, 14.49], [0.0, 0.0, 16.41], [-9.61, -6.79, 16.41], [-9.61, -8.15, 18.34], [-3.84, -9.51, 18.34], [-0.01, -0.01, 20.25], [-9.59, -6.8, 20.25], [-9.59, -8.18, 22.15], [-3.86, -9.48, 22.14], [-11.37, -10.74, 24.11], [-9.75, -7.0, 24.15], [-7.39, -4.39, 38.2], [-6.09, -2.22, 37.08], [-0.94, -2.22, 35.64], [-6.08, -2.22, 34.23], [-7.38, -4.4, 32.83], [-6.08, -2.22, 31.45], [-0.96, -2.22, 30.11], [-6.16, -2.18, 28.74], [-7.32, -4.54, 27.48], [-5.95, -2.49, 26.06], [-3.55, -6.57, 38.2], [-2.24, -4.39, 37.08], [-4.78, -4.39, 35.64], [-2.24, -4.4, 34.23], [-3.54, -6.57, 32.83], [-2.24, -4.4, 31.45], [-4.73, -4.38, 30.14], [-2.21, -4.34, 28.63], [-3.46, -6.61, 27.44], [-3.61, -4.24, 26.09], [-7.39, -0.05, 38.2], [-9.93, -8.74, 37.08], [-4.78, -8.74, 35.64], [-9.93, -8.74, 34.23], [-7.38, -0.05, 32.83], [-9.93, -8.75, 31.45], [-4.67, -8.76, 30.04], [-9.7, -8.82, 28.55], [-11.28, -10.91, 27.24], [-10.44, -8.8, 25.69], [-7.39, -8.74, 38.2], [-6.09, -6.57, 37.08], [-8.62, -6.57, 35.64], [-6.08, -6.57, 34.23], [-7.38, -8.75, 32.83], [-6.08, -6.57, 31.45], [-8.62, -6.56, 30.02], [-6.0, -6.63, 28.72], [-7.68, -9.46, 26.67], [-5.84, -7.56, 26.23], [-3.55, -2.22, 38.2], [-2.24, -0.04, 37.08], [-4.78, -0.05, 35.64], [-2.24, -0.05, 34.23], [-3.54, -2.22, 32.83], [-2.24, -0.05, 31.45], [-4.7, -0.03, 30.06], [-6.02, -10.73, 28.55], [-3.58, -2.0, 27.59], [-8.65, -3.36, 25.44]], "largest_force_eV_per_A": 0.025}, "notes_on_the_results": {"warnings": ["The joined cell has rearranged, moving an atom of Au in AuSn by 3.6 Å, and another search could end elsewhere.", "Alone, the slab of AuSn has rearranged, moving an atom of Au by 2.9 Å. Its bare levels are that slab's, and the work is measured against it."]}, "run_times": ["structure search with the learned potential PET-MAD and D3 (130 atoms): 403 s on 16 vCPUs (AMD EPYC).", "r²SCAN+rVV10 potentials and edges of a bulk crystal in our DFT code (2 atoms): 3 s on 16 vCPUs (AMD EPYC).", "HSE06 band edges of a bulk crystal in our DFT code (2 atoms): 8 s on 16 vCPUs (Intel Xeon).", "r²SCAN+rVV10 relaxation of a slab in our DFT code, 5 runs (50 to 130 atoms): 30 to 245 s each on 16 vCPUs (AMD EPYC).", "r²SCAN+rVV10 single point of a slab in our DFT code, 2 runs (130 atoms): 433 to 460 s each on 60 vCPUs (Intel Xeon).", "r²SCAN+rVV10 single point of a slab in our DFT code, 3 runs (50 to 80 atoms): 123 to 158 s each on 16 vCPUs (AMD EPYC)."]}